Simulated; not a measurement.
{"material": "amorphous Sr₃₇Al₂₁Si₂₁Ta₂₁ oxide", "family": "silicate, aluminate and oxynitride glasses", "design": {"Al": 21, "Mg": 0, "Sr": 37, "La": 0, "Y": 0, "Sc": 0, "Ta": 21, "Ti": 0, "nitrogen": 0}, "nominal_atomic_percent": {"Sr": 14.07, "Al": 7.99, "Si": 7.99, "Ta": 7.99, "O": 61.98}, "method": "One small cell of this glass, which a learned potential quenched from the melt. r²SCAN in the DFT code relaxed the atoms without spin, in a cell whose volume the potential had set, and HSE06 was run on the result. A gap lies between a cell's highest filled and lowest empty levels at Γ, so tail and defect states count. The formation energy is from the elements' crystals and O₂ and N₂ molecules, with no correction. The quench is many orders of magnitude faster than any real melt's, and the glass has no hydrogen or pores, so a deposited film may be denser or lighter. This composition may crystallise or unmix when it is really melted.", "check_against_measurements": "None of these values has been checked against measurements.", "atoms_in_the_cell": {"Al": 7, "O": 51, "Si": 6, "Sr": 11, "Ta": 7}, "shows_crystalline_order": false, "formation_energy_ev_per_atom": -3.162, "r2scan_gap_ev": 3.603, "hse06_gap_ev": 4.761, "relaxation": {"converged": true, "steps": 7, "energy_change_ev": -0.227, "largest_force_left_ev_per_angstrom": 0.051}, "structure_from_the_learned_potential": {"cubic_cell_side_angstrom": 10.652, "positions_angstrom": {"Al": [[10.34, 10.372, 1.494], [7.31, 0.226, 4.236], [10.257, 0.756, 4.597], [2.664, 9.288, 1.563], [7.157, 2.983, 9.342], [2.124, 0.721, 2.982], [9.235, 5.983, 2.4]], "O": [[8.644, 7.114, 7.885], [2.128, 7.584, 9.497], [5.59, 3.746, 9.109], [9.977, 5.458, 3.902], [4.21, 9.307, 0.65], [8.368, 4.644, 1.719], [1.982, 0.75, 9.15], [0.885, 9.057, 1.144], [2.978, 9.861, 3.215], [0.064, 5.805, 9.426], [6.623, 8.326, 1.01], [9.899, 8.442, 9.781], [7.165, 1.736, 3.27], [8.575, 4.676, 6.234], [4.514, 2.355, 7.045], [6.694, 4.462, 3.806], [2.396, 4.457, 2.548], [7.522, 2.488, 0.375], [10.444, 8.946, 7.225], [5.215, 6.57, 2.768], [9.887, 2.485, 4.803], [8.69, 9.861, 1.619], [8.418, 7.475, 2.808], [0.034, 6.038, 6.455], [5.414, 4.867, 6.717], [2.624, 2.058, 3.895], [3.672, 6.709, 5.084], [6.653, 9.562, 3.254], [10.649, 6.36, 1.4], [10.606, 0.965, 0.291], [4.209, 4.051, 4.472], [1.618, 4.175, 5.063], [5.253, 3.152, 1.575], [6.411, 7.007, 5.386], [2.449, 8.996, 6.69], [0.597, 8.415, 4.823], [0.344, 0.511, 2.984], [8.877, 10.39, 4.715], [8.362, 4.293, 9.078], [6.382, 0.399, 5.738], [4.947, 6.438, 10.285], [7.416, 1.837, 8.006], [5.581, 0.361, 9.292], [1.639, 2.913, 10.634], [3.204, 4.389, 8.218], [5.465, 9.111, 7.429], [2.424, 0.621, 1.178], [0.023, 3.699, 7.365], [8.093, 9.669, 8.197], [0.826, 0.286, 5.788], [2.884, 7.452, 1.574]], "Si": [[2.739, 3.676, 3.893], [4.646, 3.804, 7.749], [0.981, 9.315, 6.09], [1.531, 1.321, 10.572], [7.65, 8.763, 2.192], [9.291, 8.587, 8.293]], "Sr": [[2.272, 6.392, 7.224], [9.978, 3.531, 0.23], [3.547, 4.313, 0.241], [5.854, 0.52, 0.98], [8.961, 7.613, 5.258], [6.201, 6.77, 7.991], [3.504, 9.625, 8.848], [1.664, 6.642, 3.517], [6.756, 2.935, 5.77], [2.02, 2.204, 7.165], [4.526, 9.057, 5.099]], "Ta": [[5.257, 5.759, 4.588], [9.611, 5.225, 7.958], [6.551, 0.064, 7.732], [0.64, 7.402, 10.558], [10.295, 4.246, 5.361], [4.832, 7.474, 1.117], [6.945, 3.358, 2.228]]}}, "structure_relaxed_by_dft": {"cubic_cell_side_angstrom": 10.652, "positions_angstrom": {"Al": [[10.363, 10.388, 1.505], [7.314, 0.21, 4.255], [10.282, 0.75, 4.629], [2.682, 9.322, 1.572], [7.121, 2.98, 9.315], [2.128, 0.742, 3.002], [9.228, 5.947, 2.358]], "O": [[8.659, 7.119, 7.89], [2.104, 7.52, 9.54], [5.583, 3.803, 9.084], [9.953, 5.428, 3.874], [4.234, 9.348, 0.665], [8.36, 4.62, 1.669], [2.01, 0.666, 9.172], [0.895, 9.054, 1.131], [2.964, 9.871, 3.237], [0.015, 5.863, 9.411], [6.659, 8.381, 0.989], [9.88, 8.471, 9.792], [7.14, 1.702, 3.246], [8.573, 4.649, 6.242], [4.497, 2.405, 7.048], [6.678, 4.458, 3.775], [2.402, 4.448, 2.561], [7.487, 2.467, 0.341], [10.456, 8.943, 7.232], [5.25, 6.567, 2.762], [9.95, 2.49, 4.829], [8.712, 9.877, 1.663], [8.425, 7.451, 2.78], [0.013, 6.025, 6.427], [5.349, 4.927, 6.697], [2.594, 2.078, 3.937], [3.666, 6.732, 5.009], [6.685, 9.524, 3.283], [0.023, 6.313, 1.392], [10.609, 0.972, 0.292], [4.209, 4.071, 4.494], [1.621, 4.225, 5.094], [5.263, 3.248, 1.595], [6.415, 7.009, 5.411], [2.453, 8.969, 6.71], [0.604, 8.403, 4.83], [0.345, 0.507, 3.008], [8.881, 10.414, 4.765], [8.346, 4.27, 9.036], [6.348, 0.392, 5.733], [4.917, 6.516, 10.304], [7.352, 1.831, 7.968], [5.559, 0.342, 9.234], [1.639, 2.9, 10.544], [3.176, 4.411, 8.234], [5.471, 9.087, 7.418], [2.396, 0.629, 1.198], [0.044, 3.716, 7.419], [8.104, 9.666, 8.221], [0.861, 0.27, 5.801], [2.939, 7.493, 1.603]], "Si": [[2.745, 3.694, 3.925], [4.606, 3.844, 7.75], [0.998, 9.305, 6.093], [1.537, 1.305, 10.558], [7.676, 8.758, 2.198], [9.303, 8.584, 8.284]], "Sr": [[2.272, 6.357, 7.145], [9.969, 3.471, 0.211], [3.52, 4.331, 0.247], [6.013, 0.438, 0.898], [8.957, 7.59, 5.256], [6.237, 6.748, 8.032], [3.519, 9.544, 8.878], [1.656, 6.644, 3.47], [6.662, 2.922, 5.759], [2.027, 2.197, 7.225], [4.512, 9.083, 5.122]], "Ta": [[5.248, 5.786, 4.606], [9.608, 5.195, 7.942], [6.562, 0.031, 7.721], [0.604, 7.417, 10.558], [10.293, 4.265, 5.352], [4.861, 7.516, 1.152], [6.937, 3.35, 2.235]]}}, "run_times": ["a learned potential's quench at 7 K/ps in LAMMPS, 4 melts to a run, 4 runs (400 to 402 atoms): 3,034 to 3,207 s each on 4 vCPUs (AMD EPYC).", "a learned potential's quench of 6 small cells in LAMMPS (79 atoms): 214 s on 4 vCPUs (AMD EPYC).", "r²SCAN relaxation, 6 runs (76 to 84 atoms): 31 to 69 s each on 16 vCPUs (AMD EPYC, Intel Xeon).", "r²SCAN single point, 6 runs (76 to 84 atoms): 6 to 16 s each on 16 vCPUs (AMD EPYC, Intel Xeon).", "HSE06 single point, 6 runs (76 to 84 atoms): 13 to 59 s each on 16 vCPUs (AMD EPYC, Intel Xeon)."]}